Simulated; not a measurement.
{"material": "C2/m Al₂O₃(100) on P4/nmm BaHCl(001)", "family": "junctions of semiconductors and insulators", "design": {"substrate": "BaHCl", "film": "Al2O3 C2/m", "fit": 1}, "method": "One abrupt interface between two stoichiometric slabs in vacuum, at 0 K, with the film strained to the substrate. Indices are on the axes of each space group's standard setting. Each crystal was relaxed beforehand in r²SCAN+rVV10 in VASP. The learned potential PET-MAD ranked its faces and endings, and with D3 chose the arrangement, and but for magnetic metals and some other magnets set the film's thinning and inner displacements and each slab's far face, which DFT holds as they are. r²SCAN+rVV10 in our DFT code (PAW, 480 eV, dipole correction) relaxed up to 6 Å on each side of the interface, and the same atoms of each slab alone, for up to three pairs of endings. The values are those of the pair with the highest work of separation less the cost of its two cuts, which is the potential's less what the bare slabs gain in DFT. Band edges are those of the unstrained bulk crystals in HSE06, plus any spin–orbit shift from r²SCAN in VASP, lined up by the atoms' potentials in each slab's middle, and followed to the interface along any field there.", "check_against_measurements": {"summary": "The valence offsets were compared with published measurements on 103 pairs, whatever face was measured, and the conduction offsets on 40, many of them derived from measured gaps. They were 0.91 and 0.93 eV off (root mean square). Half of the valence offsets were within 0.38 eV, but 19 missed by over 1 eV, and the worst by 3.9 eV. Sorted afterwards, those with a face that is said to be made neutral by a partly filled plane, or with a warning of a field, did no better than predicting no change, and those with a gap of over 6 eV were about 1.2 eV off. The work and the dipole are unchecked. About a fifth of the library was added after this comparison: most of its magnets, ordered alloys and semimetals, every crystal of over 24 atoms, and those with Pr, Nd or a noble gas.", "properties": {"valence offset": {"bar": "missed, with a mean error in a change of 0.92 eV, against a bar of 0.35 and 1.76 for predicting no change", "least_change_taken_as_resolved": "0.95 eV"}, "conduction offset": {"bar": "missed, with a mean error in a change of 0.70 eV, against a bar of 0.35 and 1.42 for predicting no change", "least_change_taken_as_resolved": "0.95 eV"}}}, "known_limit": "Our DFT code often warns that a k-mesh, which is shifted off Γ, lacks the crystal's symmetry. For 107 bulk crystals with that warning, the HSE06 gaps were within 0.1 eV of VASP's. Its effect on the slabs is untested.", "warnings": ["Nothing tests how far the two crystals would react in time, or whether this interface could be grown. Other faces, endings or oxygen contents can give very different values."], "substrate": {"formula": "BaHCl", "space_group": "P4/nmm", "lattice_lengths_A": [4.369, 4.369, 7.188], "face": "(001)", "cells_in_the_ending": 1, "outer_planes_before_relaxing": "Cl, Ba at 1.0 Å, H₂ at 2.5 Å", "on_the_relaxed_bare_face": "each element's outermost atom lies at a depth of 0.0 Å for Cl, 1.0 Å for Ba and 2.5 Å for H", "hse06_gap_eV": 4.43, "r2scan_rvv10_gap_without_spin_orbit_coupling_eV": 3.65, "spin_orbit_coupling_included": true, "bare_ionisation_energy_eV": 6.41, "bare_electron_affinity_eV": 1.98}, "film": {"formula": "Al2O3", "space_group": "C2/m", "lattice_lengths_A": [11.754, 2.903, 5.61], "face": "(100)", "cells_in_the_ending": 1, "outer_planes_before_relaxing": "AlO₂, Al at 0.9 Å, O₂ at 2.0 Å", "on_the_relaxed_bare_face": "each element's outermost atom lies at a depth of 0.0 Å for O and 0.3 Å for Al", "note": "The lattice lengths are the unstrained crystal's, and the bare levels the strained film's.", "hse06_gap_eV": 6.64, "r2scan_rvv10_gap_without_spin_orbit_coupling_eV": 5.57, "spin_orbit_coupling_included": false, "bare_ionisation_energy_eV": 8.04, "bare_electron_affinity_eV": 1.4}, "fit": "5 cells of Al₂O₃(100) on 4 of BaHCl(001), with [011] along [110], in 76.4 Å² and 272 atoms; the film is strained by −1.5% and −4.8% in the plane and +3.2% along its normal", "values": {"valence_offset_eV": -1.73, "conduction_offset_eV": 0.47, "work_of_separation_J_per_m2": 0.27, "shortest_distance_across_A": 2.66, "interface_dipole_eV": -0.1, "alignment": "straddling (type I), with the lower conduction edge in BaHCl and the higher valence edge in BaHCl"}, "standard_errors": {}, "definitions": {"valence_offset_eV": "The film's valence edge less the substrate's.", "conduction_offset_eV": "The film's conduction edge less the substrate's.", "work_of_separation_J_per_m2": "The energy to part the interface into two relaxed slabs, with the film still strained.", "shortest_distance_across_A": "The shortest distance between an atom of the substrate and one of the film.", "interface_dipole_eV": "How far joining raises the film's levels against the substrate's, from where a common vacuum level puts them."}, "search": ["the learned potential PET-MAD, with D3's dispersion, relaxed 32 placings, and has a work of separation of 0.40 J/m² for this one", "BaHCl ends, before relaxing and in one cell of its face, in Cl, Ba at 1.0 Å, H₂ at 2.5 Å", "Al₂O₃ ends, before relaxing and in one cell of its face, in AlO₂, Al at 0.9 Å, O₂ at 2.0 Å"], "other_endings": [], "bonding": "shortest distance across 2.66 Å (Al–Cl, the film's atom first); contacts within 1.17 times their covalent radii and 0.7 Å of both atoms' shortest: none", "structure": {"cell_A": [[4.369, 4.369, 0.0], [-8.738, 8.738, 0.0], [0.0, 0.0, 57.6]], "symbols": "Cl Ba H H Ba Cl Cl Ba H H Ba Cl Cl Ba H H Ba Cl Cl Ba H H Ba Cl Cl Ba H H Ba Cl Cl Ba H H Ba Cl Cl Ba H H Ba Cl Cl Ba H H Ba Cl Cl Ba H H Ba Cl Cl Ba H H Ba Cl Cl Ba H H Ba Cl Cl Ba H H Ba Cl O O Al Al O O Al Al O O O O Al Al O O Al Al O O O O Al Al O O Al Al O O O O Al Al O O Al Al O O O O Al Al O O Al Al O O O O Al Al O O Al Al O O O O Al Al O O Al Al O O O O Al Al O O Al Al O O O O Al Al O O Al Al O O O O Al Al O O Al Al O O O O Al Al O O Al Al O O O O Al Al O O Al Al O O O O Al Al O O Al Al O O O O Al Al O O Al Al O O O O Al Al O O Al Al O O O O Al Al O O Al Al O O O O Al Al O O Al Al O O O O Al Al O O Al Al O O O O Al Al O O Al Al O O O O Al Al O O Al Al O O", "substrate_atoms": 72, "positions_from_the_learned_potential_A": [[-2.18, 4.37, 6.93], [-4.37, 6.55, 7.97], [-0.0, 8.73, 9.47], [-2.19, 6.55, 9.47], [-2.19, 4.37, 10.95], [-4.37, 6.55, 11.95], [-2.18, 4.37, 14.15], [-4.37, 6.55, 15.14], [-4.37, 4.37, 16.64], [-2.18, 6.55, 16.64], [-2.18, 4.37, 18.14], [-4.37, 6.55, 19.13], [-2.18, 4.37, 21.34], [-4.37, 6.55, 22.36], [-4.36, 4.36, 23.79], [-2.2, 6.53, 23.78], [-2.22, 4.37, 25.36], [-4.37, 6.55, 26.09], [-2.18, 8.74, 6.93], [-4.37, 10.92, 7.97], [-4.37, 8.73, 9.47], [-2.19, 10.92, 9.47], [-2.19, 8.74, 10.95], [-4.37, 10.92, 11.95], [-2.18, 8.74, 14.15], [-4.37, 10.92, 15.14], [-4.37, 8.74, 16.64], [-6.55, 6.55, 16.64], [-2.18, 8.74, 18.14], [-4.37, 10.92, 19.13], [-2.18, 8.74, 21.34], [-4.38, 10.95, 22.4], [-4.38, 8.74, 23.78], [-6.55, 6.57, 23.78], [-2.19, 8.74, 25.26], [-4.31, 10.93, 26.04], [-6.55, 8.74, 6.93], [0.0, 2.18, 7.97], [-4.37, 13.1, 9.47], [2.18, 2.18, 9.47], [-6.56, 8.74, 10.95], [0.0, 2.18, 11.95], [-6.55, 8.74, 14.15], [0.0, 2.18, 15.14], [0.0, 0.0, 16.64], [2.18, 2.18, 16.64], [-6.55, 8.74, 18.14], [0.0, 2.18, 19.13], [-6.55, 8.74, 21.34], [-0.0, 2.19, 22.38], [-0.0, 0.03, 23.85], [2.16, 2.2, 23.85], [-6.52, 8.74, 25.35], [0.01, 2.19, 26.3], [2.19, 4.37, 6.93], [0.0, 6.55, 7.97], [-0.0, 4.37, 9.47], [2.18, 6.55, 9.47], [2.18, 4.37, 10.95], [0.0, 6.55, 11.95], [2.18, 4.37, 14.15], [0.0, 6.55, 15.14], [0.0, 4.37, 16.64], [-2.18, 2.18, 16.64], [2.18, 4.37, 18.14], [0.0, 6.55, 19.13], [2.18, 4.37, 21.34], [0.01, 6.53, 22.4], [0.01, 4.34, 23.86], [2.2, 6.53, 23.86], [2.19, 4.37, 25.44], [-0.06, 6.55, 26.06], [-2.82, 9.99, 50.67], [-4.26, 6.59, 50.64], [-2.66, 5.67, 50.4], [-5.73, 6.1, 49.77], [-0.94, 9.16, 48.7], [-2.63, 5.68, 48.57], [-3.1, 6.98, 47.54], [-0.86, 9.18, 46.8], [-4.54, 6.5, 46.7], [-2.56, 10.07, 46.6], [-1.01, 9.13, 44.82], [-4.29, 10.96, 44.68], [-2.72, 10.02, 44.63], [-3.98, 5.24, 43.82], [-4.45, 6.54, 42.78], [-2.6, 10.06, 42.76], [-2.2, 8.73, 41.71], [-4.33, 6.57, 40.9], [-2.76, 5.64, 40.86], [-6.04, 7.46, 40.72], [-4.48, 6.52, 38.93], [-2.52, 10.09, 38.8], [-0.95, 9.16, 38.75], [-3.08, 7.0, 37.94], [-2.69, 5.67, 36.9], [-0.83, 9.19, 36.88], [-5.67, 6.12, 35.83], [-3.44, 8.33, 35.02], [-2.74, 10.01, 34.97], [-4.27, 6.6, 34.84], [-2.73, 5.65, 33.05], [-5.99, 7.48, 32.94], [-4.43, 6.54, 32.87], [-2.18, 8.75, 32.13], [-2.65, 10.05, 31.09], [-4.35, 6.57, 30.93], [-4.81, 7.87, 29.87], [-2.64, 10.06, 29.28], [-6.28, 7.39, 28.97], [-4.23, 10.97, 29.06], [-8.06, 8.24, 50.67], [-5.14, 9.21, 50.64], [-3.54, 8.29, 50.4], [-6.61, 8.72, 49.77], [-6.18, 7.41, 48.7], [-3.51, 8.3, 48.57], [-3.98, 9.6, 47.54], [-6.1, 7.44, 46.8], [-5.41, 9.12, 46.7], [-7.8, 8.33, 46.6], [-6.25, 7.38, 44.82], [3.57, 4.84, 44.68], [-7.96, 8.27, 44.63], [-4.85, 7.86, 43.82], [-5.33, 9.16, 42.78], [-7.84, 8.31, 42.76], [-3.07, 11.35, 41.71], [-5.21, 9.19, 40.9], [-3.64, 8.26, 40.86], [-6.92, 10.08, 40.72], [-5.36, 9.14, 38.93], [-7.76, 8.34, 38.8], [-6.19, 7.41, 38.75], [-3.96, 9.62, 37.94], [-3.56, 8.29, 36.9], [-6.07, 7.44, 36.88], [-6.55, 8.74, 35.83], [-4.31, 10.95, 35.02], [-7.98, 8.27, 34.97], [-5.15, 9.22, 34.84], [-3.61, 8.27, 33.05], [-6.87, 10.1, 32.93], [-5.31, 9.16, 32.87], [-3.06, 11.37, 32.13], [-7.9, 8.3, 31.09], [-5.23, 9.17, 30.95], [-5.69, 10.48, 29.92], [-7.89, 8.3, 29.29], [-7.13, 9.98, 28.99], [3.62, 4.84, 28.95], [-0.2, 2.12, 50.67], [2.73, 3.1, 50.64], [-4.41, 10.91, 50.4], [1.26, 2.61, 49.77], [-7.06, 10.03, 48.7], [-4.38, 10.92, 48.57], [-4.85, 12.22, 47.54], [-6.98, 10.06, 46.8], [2.45, 3.01, 46.7], [0.06, 2.21, 46.6], [-7.13, 10.01, 44.82], [-1.67, 3.09, 44.68], [-0.1, 2.16, 44.63], [-5.73, 10.48, 43.82], [2.54, 3.04, 42.78], [0.02, 2.19, 42.76], [0.42, 0.87, 41.71], [2.66, 3.08, 40.9], [-4.51, 10.88, 40.86], [0.95, 3.97, 40.72], [2.51, 3.02, 38.93], [0.1, 2.22, 38.8], [-7.07, 10.03, 38.75], [-4.83, 12.24, 37.94], [-4.43, 10.92, 36.9], [-6.95, 10.06, 36.88], [1.32, 2.62, 35.83], [3.55, 4.83, 35.02], [-0.12, 2.15, 34.97], [2.72, 3.1, 34.84], [-4.48, 10.89, 33.05], [1.0, 3.98, 32.93], [2.56, 3.05, 32.87], [0.43, 0.9, 32.1], [-0.03, 2.18, 31.02], [2.63, 3.07, 30.96], [2.19, 4.38, 29.9], [-0.01, 2.19, 29.15], [0.74, 3.91, 28.98], [-1.62, 3.14, 28.96], [-1.07, 4.74, 50.67], [1.85, 5.72, 50.64], [3.45, 4.8, 50.4], [0.38, 5.23, 49.77], [0.81, 3.91, 48.7], [3.48, 4.8, 48.57], [-1.36, 1.74, 47.54], [0.89, 3.94, 46.8], [1.58, 5.63, 46.7], [-0.81, 4.83, 46.6], [0.74, 3.89, 44.82], [-2.54, 5.71, 44.68], [-0.97, 4.78, 44.63], [2.14, 4.37, 43.82], [1.66, 5.67, 42.78], [-0.85, 4.81, 42.76], [-0.45, 3.49, 41.71], [1.78, 5.7, 40.9], [3.35, 4.76, 40.86], [0.08, 6.59, 40.72], [1.63, 5.64, 38.93], [-0.77, 4.85, 38.8], [0.8, 3.91, 38.75], [-1.34, 1.75, 37.94], [3.43, 4.8, 36.9], [0.92, 3.95, 36.88], [0.44, 5.24, 35.83], [-1.69, 3.08, 35.02], [-0.99, 4.77, 34.97], [1.84, 5.72, 34.84], [3.39, 4.78, 33.05], [0.14, 6.61, 32.93], [1.69, 5.67, 32.87], [-0.43, 3.49, 32.1], [-0.91, 4.8, 31.09], [1.79, 5.7, 30.96], [1.33, 7.01, 29.92], [-0.87, 4.82, 29.29], [-0.15, 6.52, 29.09], [-2.47, 5.73, 28.95], [-1.94, 7.37, 50.67], [-3.39, 3.97, 50.64], [-1.79, 3.05, 50.4], [-0.49, 7.85, 49.77], [-0.07, 6.53, 48.7], [-1.76, 3.06, 48.57], [-2.23, 4.36, 47.54], [0.01, 6.56, 46.8], [-3.67, 3.88, 46.7], [-1.69, 7.45, 46.6], [-0.14, 6.51, 44.82], [-3.42, 8.33, 44.68], [-1.85, 7.4, 44.63], [1.26, 6.99, 43.82], [-3.58, 3.92, 42.78], [-1.72, 7.43, 42.76], [-1.33, 6.11, 41.71], [-3.46, 3.95, 40.9], [-1.89, 3.02, 40.86], [-0.8, 9.21, 40.72], [-3.61, 3.9, 38.93], [-1.65, 7.47, 38.8], [-0.08, 6.53, 38.75], [-2.21, 4.37, 37.94], [-1.81, 3.05, 36.9], [0.04, 6.57, 36.88], [-0.43, 7.86, 35.83], [-2.56, 5.7, 35.02], [-1.87, 7.39, 34.97], [-3.4, 3.97, 34.84], [-1.85, 3.03, 33.04], [-0.74, 9.23, 32.94], [-3.55, 3.93, 32.87], [-1.31, 6.12, 32.12], [-1.8, 7.42, 31.09], [-3.47, 3.97, 30.95], [-3.93, 5.25, 29.87], [-1.75, 7.43, 29.28], [-1.03, 9.13, 28.98], [-3.35, 8.36, 28.96]], "relaxed_positions_A": [[-2.18, 4.37, 6.93], [-4.37, 6.55, 7.97], [-0.0, 8.73, 9.47], [-2.19, 6.55, 9.47], [-2.19, 4.37, 10.95], [-4.37, 6.55, 11.95], [-2.18, 4.37, 14.15], [-4.37, 6.55, 15.14], [-4.37, 4.37, 16.64], [-2.18, 6.55, 16.64], [-2.18, 4.37, 18.14], [-4.37, 6.55, 19.13], [-2.18, 4.37, 21.34], [-4.37, 6.55, 22.3], [-4.36, 4.36, 23.77], [-2.2, 6.53, 23.77], [-2.23, 4.37, 25.3], [-4.38, 6.55, 26.16], [-2.18, 8.74, 6.93], [-4.37, 10.92, 7.97], [-4.37, 8.73, 9.47], [-2.19, 10.92, 9.47], [-2.19, 8.74, 10.95], [-4.37, 10.92, 11.95], [-2.18, 8.74, 14.15], [-4.37, 10.92, 15.14], [-4.37, 8.74, 16.64], [-6.55, 6.55, 16.64], [-2.18, 8.74, 18.14], [-4.37, 10.92, 19.13], [-2.18, 8.74, 21.34], [-4.38, 10.95, 22.35], [-4.38, 8.74, 23.76], [-6.54, 6.57, 23.76], [-2.19, 8.74, 25.2], [-4.3, 10.94, 26.08], [-6.55, 8.74, 6.93], [0.0, 2.18, 7.97], [-4.37, 13.1, 9.47], [2.18, 2.18, 9.47], [-6.56, 8.74, 10.95], [0.0, 2.18, 11.95], [-6.55, 8.74, 14.15], [0.0, 2.18, 15.14], [0.0, 0.0, 16.64], [2.18, 2.18, 16.64], [-6.55, 8.74, 18.14], [0.0, 2.18, 19.13], [-6.55, 8.74, 21.34], [-0.0, 2.19, 22.31], [-0.01, 0.06, 23.85], [2.15, 2.21, 23.85], [-6.51, 8.74, 25.29], [0.01, 2.19, 26.44], [2.19, 4.37, 6.93], [0.0, 6.55, 7.97], [-0.0, 4.37, 9.47], [2.18, 6.55, 9.47], [2.18, 4.37, 10.95], [0.0, 6.55, 11.95], [2.18, 4.37, 14.15], [0.0, 6.55, 15.14], [0.0, 4.37, 16.64], [-2.18, 2.18, 16.64], [2.18, 4.37, 18.14], [0.0, 6.55, 19.13], [2.18, 4.37, 21.34], [0.01, 6.53, 22.35], [0.01, 4.32, 23.85], [2.22, 6.53, 23.85], [2.19, 4.37, 25.38], [-0.07, 6.54, 26.1], [-2.82, 9.98, 50.69], [-4.27, 6.59, 50.66], [-2.67, 5.67, 50.42], [-5.74, 6.1, 49.8], [-0.94, 9.15, 48.72], [-2.64, 5.68, 48.59], [-3.11, 6.98, 47.56], [-0.86, 9.18, 46.83], [-4.54, 6.5, 46.73], [-2.56, 10.07, 46.62], [-1.02, 9.13, 44.84], [-4.29, 10.95, 44.7], [-2.72, 10.02, 44.66], [-3.98, 5.24, 43.85], [-4.46, 6.54, 42.8], [-2.6, 10.05, 42.78], [-2.2, 8.73, 41.74], [-4.34, 6.57, 40.93], [-2.77, 5.63, 40.88], [-6.05, 7.46, 40.75], [-4.49, 6.51, 38.96], [-2.52, 10.09, 38.82], [-0.96, 9.15, 38.77], [-3.09, 6.99, 37.96], [-2.69, 5.67, 36.92], [-0.83, 9.19, 36.9], [-5.68, 6.11, 35.86], [-3.44, 8.32, 35.05], [-2.75, 10.01, 35.0], [-4.28, 6.59, 34.86], [-2.73, 5.65, 33.07], [-5.99, 7.47, 32.96], [-4.43, 6.54, 32.86], [-2.18, 8.75, 32.14], [-2.64, 10.05, 31.1], [-4.35, 6.57, 30.95], [-4.81, 7.87, 29.88], [-2.63, 10.06, 29.29], [-6.28, 7.39, 29.0], [-4.23, 10.97, 29.09], [-8.06, 8.24, 50.69], [-5.14, 9.21, 50.66], [-3.54, 8.29, 50.42], [-6.61, 8.72, 49.8], [-6.19, 7.41, 48.72], [-3.51, 8.3, 48.59], [-3.98, 9.6, 47.56], [-6.11, 7.43, 46.83], [-5.42, 9.12, 46.73], [-7.81, 8.32, 46.62], [-6.26, 7.38, 44.84], [3.57, 4.84, 44.7], [-7.97, 8.27, 44.66], [-4.86, 7.86, 43.85], [-5.33, 9.16, 42.8], [-7.85, 8.3, 42.78], [-3.08, 11.35, 41.74], [-5.21, 9.19, 40.93], [-3.64, 8.26, 40.88], [-6.92, 10.08, 40.75], [-5.36, 9.14, 38.96], [-7.77, 8.34, 38.82], [-6.2, 7.4, 38.77], [-3.96, 9.61, 37.96], [-3.56, 8.29, 36.92], [-6.08, 7.44, 36.9], [-6.55, 8.74, 35.86], [-4.32, 10.94, 35.05], [-7.99, 8.26, 35.0], [-5.15, 9.21, 34.86], [-3.61, 8.27, 33.07], [-6.88, 10.1, 32.94], [-5.31, 9.16, 32.87], [-3.06, 11.37, 32.13], [-7.9, 8.3, 31.1], [-5.23, 9.17, 30.97], [-5.7, 10.48, 29.93], [-7.89, 8.29, 29.29], [-7.13, 9.98, 29.01], [3.62, 4.83, 28.98], [-0.2, 2.12, 50.69], [2.72, 3.09, 50.66], [-4.42, 10.91, 50.42], [1.25, 2.6, 49.8], [-7.06, 10.03, 48.72], [-4.39, 10.92, 48.59], [-4.86, 12.22, 47.56], [-6.98, 10.05, 46.83], [2.45, 3.0, 46.73], [0.06, 2.21, 46.62], [-7.13, 10.0, 44.84], [-1.67, 3.09, 44.7], [-0.1, 2.15, 44.66], [-5.73, 10.48, 43.85], [2.53, 3.04, 42.8], [0.02, 2.19, 42.78], [0.42, 0.86, 41.74], [2.65, 3.07, 40.93], [-4.51, 10.88, 40.88], [0.94, 3.96, 40.75], [2.5, 3.02, 38.96], [0.1, 2.22, 38.82], [-7.07, 10.03, 38.77], [-4.84, 12.24, 37.96], [-4.44, 10.91, 36.92], [-6.95, 10.06, 36.9], [1.31, 2.62, 35.86], [3.55, 4.83, 35.05], [-0.12, 2.15, 35.0], [2.71, 3.1, 34.86], [-4.48, 10.89, 33.07], [0.99, 3.98, 32.95], [2.56, 3.05, 32.87], [0.42, 0.9, 32.09], [-0.03, 2.18, 31.02], [2.63, 3.07, 30.98], [2.19, 4.38, 29.91], [-0.01, 2.19, 29.1], [0.74, 3.92, 29.0], [-1.62, 3.14, 28.98], [-1.07, 4.74, 50.69], [1.85, 5.72, 50.66], [3.45, 4.79, 50.42], [0.38, 5.23, 49.8], [0.8, 3.91, 48.72], [3.48, 4.8, 48.59], [-1.36, 1.73, 47.56], [0.88, 3.94, 46.83], [1.57, 5.62, 46.73], [-0.82, 4.83, 46.62], [0.73, 3.89, 44.84], [-2.55, 5.71, 44.7], [-0.98, 4.78, 44.66], [2.13, 4.36, 43.85], [1.66, 5.66, 42.8], [-0.85, 4.81, 42.78], [-0.46, 3.49, 41.74], [1.78, 5.69, 40.93], [3.35, 4.76, 40.88], [0.07, 6.59, 40.75], [1.63, 5.64, 38.96], [-0.78, 4.84, 38.82], [0.79, 3.91, 38.77], [-1.34, 1.75, 37.96], [3.43, 4.8, 36.92], [0.91, 3.94, 36.9], [0.44, 5.24, 35.86], [-1.69, 3.08, 35.05], [-1.0, 4.77, 35.0], [1.84, 5.72, 34.86], [3.39, 4.78, 33.06], [0.13, 6.61, 32.95], [1.69, 5.66, 32.87], [-0.43, 3.48, 32.09], [-0.91, 4.8, 31.1], [1.78, 5.7, 30.98], [1.34, 7.01, 29.93], [-0.86, 4.82, 29.29], [-0.15, 6.52, 29.12], [-2.46, 5.73, 28.98], [-1.95, 7.36, 50.69], [-3.4, 3.97, 50.66], [-1.79, 3.04, 50.42], [-0.49, 7.85, 49.8], [-0.07, 6.53, 48.72], [-1.77, 3.05, 48.59], [-2.23, 4.35, 47.56], [0.01, 6.56, 46.83], [-3.67, 3.88, 46.73], [-1.69, 7.45, 46.62], [-0.14, 6.51, 44.84], [-3.42, 8.33, 44.7], [-1.85, 7.4, 44.66], [1.26, 6.99, 43.85], [-3.58, 3.91, 42.8], [-1.73, 7.43, 42.78], [-1.33, 6.11, 41.74], [-3.46, 3.95, 40.93], [-1.89, 3.01, 40.88], [-0.8, 9.21, 40.75], [-3.62, 3.89, 38.96], [-1.65, 7.46, 38.82], [-0.08, 6.53, 38.77], [-2.21, 4.37, 37.96], [-1.82, 3.05, 36.92], [0.04, 6.56, 36.9], [-0.44, 7.86, 35.86], [-2.57, 5.7, 35.05], [-1.87, 7.39, 35.0], [-3.4, 3.97, 34.86], [-1.85, 3.03, 33.06], [-0.74, 9.23, 32.96], [-3.55, 3.92, 32.87], [-1.31, 6.12, 32.13], [-1.8, 7.42, 31.1], [-3.47, 3.97, 30.97], [-3.92, 5.25, 29.88], [-1.75, 7.43, 29.29], [-1.03, 9.13, 29.01], [-3.35, 8.36, 28.99]], "largest_force_eV_per_A": 0.011}, "run_times": ["structure search with the learned potential PET-MAD and D3 (272 atoms): 789 s on 16 vCPUs (Intel Xeon).", "r²SCAN+rVV10 potentials and edges of a bulk crystal in our DFT code, 2 runs (6 to 10 atoms): 5 s each on 16 vCPUs (AMD EPYC, Intel Xeon).", "HSE06 band edges of a bulk crystal in our DFT code, 2 runs (6 to 10 atoms): 6 to 27 s each on 16 vCPUs (AMD EPYC, Intel Xeon).", "r²SCAN+rVV10 relaxation of a slab in our DFT code, 3 runs (72 to 272 atoms): 40 to 2,151 s each on 16 vCPUs (AMD EPYC, Intel Xeon).", "r²SCAN+rVV10 single point of a slab in our DFT code, 3 runs (72 to 272 atoms): 39 to 273 s each on 16 vCPUs (AMD EPYC, Intel Xeon)."]}